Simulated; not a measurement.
{"material": "C2/m NbAs₂(001) on P3₁21 Te(10-10)", "family": "metals on semiconductors and insulators", "design": {"substrate": "Te", "film": "NbAs2", "fit": 1}, "method": "One abrupt interface between two stoichiometric slabs in vacuum, at 0 K, with the film strained to the substrate. Indices are on the axes of each space group's standard setting. Each crystal was relaxed beforehand in r²SCAN+rVV10 in VASP. The learned potential PET-MAD ranked its faces and endings, and with D3 chose the arrangement, and but for magnetic metals and some other magnets set the film's thinning and inner displacements and each slab's far face, which DFT holds as they are. r²SCAN+rVV10 in our DFT code (PAW, 480 eV, dipole correction) relaxed up to 6 Å on each side of the interface, and the same atoms of each slab alone, for up to three pairs of endings. The values are those of the pair with the highest work of separation less the cost of its two cuts, which is the potential's less what the bare slabs gain in DFT. Band edges are those of the unstrained bulk crystals in HSE06, plus any spin–orbit shift from r²SCAN in VASP, lined up by the atoms' potentials in each slab's middle, and followed to the interface along any field there.", "check_against_measurements": {"summary": "The barriers were compared with published measurements on 249 pairs, whatever face was measured and with a pair's two barriers related by its measured gap, and were 0.45 eV off for electrons and 0.53 for holes (root mean square), with the largest misses on wide gaps. Their differences between two substrates under one metal beat predicting none, though for electrons only narrowly without the gaps of over 5 eV, but those between two metals on one substrate didn't: they were 0.44 eV off against 0.38, though 70% of those measured at 0.2 eV or more had the right sign. The works were compared with those of 62 pairs, mostly from liquid drops on ceramics or glass and then raised by 28% (the median by which the solid metals' calculated surface energies exceed their liquids' measured surface tensions), and were 0.76 J/m² too high on average, most of all on nitrides, SiC and diamond, and their differences were worse than predicting none (1.04 against 0.54 J/m²). The dipole is unchecked. Where two metals' barriers were calculated to differ by 0.65 eV or more, the measured difference was typically a third of that, so a ranking of metals is the calculation's, and may not hold in real contacts. The 25 electron barriers that were calculated at 0.6 eV or less, with 1.5 eV or more for holes, were 0.5 eV too low on average. About a fifth of the library was added after this comparison: most of its magnets, ordered alloys and semimetals, every crystal of over 24 atoms, and those with Pr, Nd or a noble gas. Eleven electron barriers with those metals, seven of them Cr's, were then 0.77 eV off, or 0.43 without Cr on BN, which was 2.2 eV too low. Three more were stopped unfinished.", "properties": {"electron barrier": {"bar": "missed, with an error in a change of substrate of 0.63 eV, against a bar of 0.40 and 1.31 for predicting no change", "least_change_taken_as_resolved": "0.65 eV"}, "hole barrier": {"bar": "missed, with an error in a change of substrate of 0.80 eV, against a bar of 0.40 and 1.71 for predicting no change", "least_change_taken_as_resolved": "0.8 eV"}}, "failed": {"a barrier's change between two metals on one substrate": "an error of 0.44 eV, against a bar of 0.40 and 0.38 for predicting no change", "work of separation": "an error in a change of 1.04 J/m², against a bar of 0.45 and 0.54 for predicting no change"}}, "known_limit": "Against measurements of liquid metals on crystals with a gap, this method's works of separation did worse than predicting no change. They are those of ideal, clean faces, and can be many times the measured ones, above all on diamond, SiC and nitrides.", "warnings": ["Nothing tests how far the two crystals would react in time, or whether this interface could be grown. Other faces, endings or oxygen contents can give very different values."], "caution": "Some of these results are doubtful; see the notes after them.", "substrate": {"formula": "Te", "space_group": "P3_121", "lattice_lengths_A": [4.467, 4.467, 5.95], "face": "(10-10)", "cells_in_the_ending": 1, "outer_planes_before_relaxing": "Te, Te at 1.0 Å, Te at 2.1 Å", "hse06_gap_eV": 0.41, "r2scan_rvv10_gap_without_spin_orbit_coupling_eV": 0.34, "spin_orbit_coupling_included": true, "bare_ionisation_energy_eV": 4.71, "bare_electron_affinity_eV": 4.3}, "film": {"formula": "NbAs2", "space_group": "C2/m", "lattice_lengths_A": [9.362, 3.405, 7.82], "face": "(001)", "cells_in_the_ending": 1, "outer_planes_before_relaxing": "Nb, As at 0.6 Å, As at 2.1 Å, Nb at 2.7 Å", "on_the_relaxed_bare_face": "each element's outermost atom lies at a depth of 0.0 Å for As and 0.4 Å for Nb", "note": "The lattice lengths are the unstrained crystal's, and the bare levels the strained film's.", "bare_work_function_eV": 4.12}, "fit": "7 cells of NbAs₂(001) on 4 of Te(10-10), with [100] along [1-210], in 106.3 Å² and 156 atoms; the film is strained by −0.1% and −4.6% in the plane and +1.4% along its normal", "values": {"electron_barrier_eV": 0.24, "hole_barrier_eV": 0.17, "work_of_separation_J_per_m2": 2.33, "shortest_distance_across_A": 2.72, "interface_dipole_eV": -0.41}, "standard_errors": {}, "definitions": {"electron_barrier_eV": "The substrate's conduction edge less the Fermi level.", "hole_barrier_eV": "The Fermi level less the substrate's valence edge.", "work_of_separation_J_per_m2": "The energy to part the interface into two relaxed slabs, with the film still strained.", "shortest_distance_across_A": "The shortest distance between an atom of the substrate and one of the film.", "interface_dipole_eV": "How far joining raises the film's levels against the substrate's, from where a common vacuum level puts them."}, "search": ["the learned potential PET-MAD, with D3's dispersion, relaxed 96 placings of 3 pairs of endings, and has a work of separation of 2.32 J/m² for this one", "Te ends, before relaxing and in one cell of its face, in Te, Te at 1.0 Å, Te at 2.1 Å", "NbAs₂ ends, before relaxing and in one cell of its face, in Nb, As at 0.6 Å, As at 2.1 Å, Nb at 2.7 Å"], "other_endings": ["in the same DFT with NbAs₂ ending in As, Nb at 1.9 Å, As at 2.5 Å, which ranks 1.66 J/m² behind: electron barrier 0.29 eV, hole barrier 0.13 eV, dipole +0.45 eV and work of separation 0.72 J/m², with a bare work function of 5.04 eV for NbAs₂ and As–Te nearest across (its joined cell's furthest atom, of Te, moved 1.60 Å; less sure, for a rearranged joined cell and the start of a reaction or of mixing)"], "bonding": "shortest distance across 2.72 Å (Nb–Te, the film's atom first); contacts within 1.17 times their covalent radii and 0.7 Å of both atoms' shortest: Nb–Te 18.8 per nm² at 2.72–3.25 Å", "structure": {"cell_A": [[-8.933, 0.0, 0.0], [-4.467, -11.901, 0.0], [0.0, 0.0, 50.4]], "symbols": "Te Te Te Te Te Te Te Te Te Te Te Te Te Te Te Te Te Te Te Te Te Te Te Te Te Te Te Te Te Te Te Te Te Te Te Te Te Te Te Te Te Te Te Te Te Te Te Te Te Te Te Te Te Te Te Te Te Te Te Te Te Te Te Te Te Te Te Te Te Te Te Te As As Nb As As Nb As As Nb As As Nb As As Nb As As Nb As As Nb As As Nb As As Nb As As Nb As As Nb As As Nb As As Nb As As Nb As As Nb As As Nb As As Nb As As Nb As As Nb As As Nb As As Nb As As Nb As As Nb As As Nb As As Nb As As Nb As As Nb As As Nb", "substrate_atoms": 72, "positions_from_the_learned_potential_A": [[-6.18, -6.06, 7.43], [-7.86, -4.05, 8.34], [-6.12, -2.07, 9.45], [-8.36, -5.96, 11.35], [-5.65, -3.97, 12.36], [-8.34, -1.98, 13.39], [-6.11, -5.95, 15.21], [-7.88, -3.97, 16.23], [-6.11, -1.98, 17.26], [-8.34, -5.95, 19.07], [-5.65, -3.97, 20.1], [-8.34, -1.98, 21.13], [-6.11, -5.95, 22.94], [-7.88, -3.97, 23.97], [-6.14, -1.94, 24.97], [-9.46, -4.64, 26.92], [-8.52, -2.35, 28.22], [-2.56, -0.92, 29.16], [-10.65, -6.06, 7.43], [-3.4, -4.05, 8.34], [-1.65, -2.07, 9.45], [-3.89, -5.96, 11.35], [-10.12, -3.97, 12.36], [-3.87, -1.98, 13.39], [-10.57, -5.95, 15.21], [-3.42, -3.97, 16.23], [-1.64, -1.98, 17.26], [-3.87, -5.95, 19.07], [-10.12, -3.97, 20.1], [-3.87, -1.98, 21.13], [-10.57, -5.95, 22.94], [-3.42, -3.97, 23.97], [-1.66, -1.99, 24.96], [-4.69, -5.6, 26.64], [-5.66, -2.7, 28.7], [-11.14, -11.28, 28.98], [-1.72, -0.11, 7.43], [-7.86, -10.0, 8.34], [-6.12, -8.02, 9.45], [-3.89, -0.01, 11.35], [-5.65, -9.92, 12.36], [-8.34, -7.93, 13.39], [-1.64, 0.0, 15.21], [-7.88, -9.92, 16.23], [-6.11, -7.93, 17.26], [-3.87, 0.0, 19.07], [-5.65, -9.92, 20.1], [-8.34, -7.93, 21.13], [-1.64, 0.0, 22.94], [-7.88, -9.92, 23.97], [-6.07, -7.7, 25.16], [-9.41, -10.99, 26.63], [-11.46, -7.77, 29.13], [-2.39, -4.41, 29.14], [-6.18, -0.11, 7.43], [-12.33, -10.0, 8.34], [-10.58, -8.02, 9.45], [-8.36, -0.01, 11.35], [-10.12, -9.92, 12.36], [-3.87, -7.93, 13.39], [-6.11, 0.0, 15.21], [-12.35, -9.92, 16.23], [-10.57, -7.93, 17.26], [-8.34, 0.0, 19.07], [-10.12, -9.92, 20.1], [-3.87, -7.93, 21.13], [-6.11, 0.0, 22.94], [-12.35, -9.92, 23.97], [-10.54, -7.96, 24.93], [-8.43, -8.97, 28.27], [-5.61, -9.59, 28.63], [-6.34, -6.1, 28.88], [-4.1, -9.49, 42.97], [-11.32, -11.19, 42.44], [-12.11, -9.48, 40.46], [-9.55, -9.48, 39.86], [-11.56, -11.19, 38.37], [-4.55, -9.48, 37.77], [-9.8, -9.5, 35.89], [-12.15, -9.5, 35.46], [-12.93, -11.21, 33.58], [-10.37, -11.19, 32.94], [-12.33, -9.54, 31.58], [-9.84, -9.47, 30.8], [-8.57, -11.19, 42.97], [-2.39, -0.99, 42.44], [-7.64, -11.19, 40.46], [-5.09, -11.18, 39.86], [-2.63, -0.99, 38.37], [-9.01, -11.18, 37.77], [-5.33, -11.2, 35.89], [-7.68, -11.17, 35.45], [-4.0, -0.98, 33.58], [-1.45, -0.99, 32.96], [-7.88, -11.12, 31.53], [-5.36, -11.19, 30.89], [-8.57, -0.99, 42.97], [-6.85, -2.69, 42.44], [-7.64, -0.98, 40.46], [-5.09, -0.98, 39.86], [-7.09, -2.69, 38.37], [-9.01, -0.98, 37.77], [-5.33, -1.0, 35.89], [-7.68, -1.01, 35.45], [-8.47, -2.7, 33.56], [-5.92, -2.69, 32.93], [-7.87, -1.01, 31.49], [-5.25, -0.99, 30.86], [-4.1, -2.69, 42.97], [-2.39, -4.39, 42.44], [-3.17, -2.68, 40.46], [-9.55, -2.68, 39.86], [-2.63, -4.39, 38.37], [-4.55, -2.68, 37.77], [-9.8, -2.7, 35.89], [-3.21, -2.68, 35.47], [-4.01, -4.39, 33.62], [-10.38, -4.38, 32.96], [-3.41, -2.7, 31.62], [-9.85, -2.65, 30.81], [-8.57, -4.39, 42.97], [-6.85, -6.09, 42.44], [-7.64, -4.38, 40.46], [-5.09, -4.38, 39.86], [-7.09, -6.09, 38.37], [-9.01, -4.38, 37.77], [-5.33, -4.4, 35.89], [-7.68, -4.39, 35.44], [-8.46, -6.09, 33.55], [-5.92, -6.1, 32.93], [-7.93, -4.38, 31.4], [-5.32, -4.38, 30.89], [-4.1, -6.09, 42.97], [-11.32, -7.79, 42.44], [-3.17, -6.08, 40.46], [-9.55, -6.08, 39.86], [-11.56, -7.79, 38.37], [-4.55, -6.08, 37.77], [-9.8, -6.1, 35.89], [-3.21, -6.1, 35.47], [-4.01, -7.8, 33.59], [-10.39, -7.8, 32.95], [-3.44, -6.08, 31.63], [-9.88, -6.11, 30.9], [-8.57, -7.79, 42.97], [-6.85, -9.49, 42.44], [-7.64, -7.78, 40.46], [-5.09, -7.78, 39.86], [-7.09, -9.49, 38.37], [-9.01, -7.78, 37.77], [-5.33, -7.8, 35.89], [-7.68, -7.78, 35.45], [-8.48, -9.47, 33.57], [-5.92, -9.49, 32.93], [-7.87, -7.79, 31.44], [-5.22, -7.82, 30.81]], "relaxed_positions_A": [[-6.18, -6.06, 7.43], [-7.86, -4.05, 8.34], [-6.12, -2.07, 9.45], [-8.36, -5.96, 11.35], [-5.65, -3.97, 12.36], [-8.34, -1.98, 13.39], [-6.11, -5.95, 15.21], [-7.88, -3.97, 16.23], [-6.11, -1.98, 17.26], [-8.34, -5.95, 19.07], [-5.65, -3.97, 20.1], [-8.34, -1.98, 21.13], [-6.11, -5.95, 22.94], [-7.88, -3.97, 23.97], [-6.15, -1.96, 24.93], [-8.75, -5.84, 28.2], [-8.48, -2.64, 28.3], [-2.46, -0.84, 29.2], [-10.65, -6.06, 7.43], [-3.4, -4.05, 8.34], [-1.65, -2.07, 9.45], [-3.89, -5.96, 11.35], [-10.12, -3.97, 12.36], [-3.87, -1.98, 13.39], [-10.57, -5.95, 15.21], [-3.42, -3.97, 16.23], [-1.64, -1.98, 17.26], [-3.87, -5.95, 19.07], [-10.12, -3.97, 20.1], [-3.87, -1.98, 21.13], [-10.57, -5.95, 22.94], [-3.42, -3.97, 23.97], [-1.71, -1.92, 25.01], [-4.44, -5.37, 26.34], [-5.63, -2.63, 28.73], [-11.07, -11.28, 29.05], [-1.72, -0.11, 7.43], [-7.86, -10.0, 8.34], [-6.12, -8.02, 9.45], [-3.89, -0.01, 11.35], [-5.65, -9.92, 12.36], [-8.34, -7.93, 13.39], [-1.64, 0.0, 15.21], [-7.88, -9.92, 16.23], [-6.11, -7.93, 17.26], [-3.87, 0.0, 19.07], [-5.65, -9.92, 20.1], [-8.34, -7.93, 21.13], [-1.64, 0.0, 22.94], [-7.88, -9.92, 23.97], [-6.1, -7.78, 25.07], [-9.51, -11.03, 26.65], [-11.4, -7.74, 29.13], [-2.42, -4.27, 29.15], [-6.18, -0.11, 7.43], [-12.33, -10.0, 8.34], [-10.58, -8.02, 9.45], [-8.36, -0.01, 11.35], [-10.12, -9.92, 12.36], [-3.87, -7.93, 13.39], [-6.11, 0.0, 15.21], [-12.35, -9.92, 16.23], [-10.57, -7.93, 17.26], [-8.34, 0.0, 19.07], [-10.12, -9.92, 20.1], [-3.87, -7.93, 21.13], [-6.11, 0.0, 22.94], [-12.35, -9.92, 23.97], [-10.58, -7.94, 24.92], [-8.33, -9.09, 28.29], [-5.31, -9.63, 28.65], [-5.85, -6.08, 28.79], [-4.03, -9.44, 43.01], [-11.24, -11.14, 42.48], [-12.03, -9.44, 40.5], [-9.48, -9.44, 39.9], [-11.49, -11.14, 38.41], [-4.47, -9.44, 37.8], [-9.72, -9.45, 35.92], [-12.07, -9.45, 35.52], [-12.86, -11.16, 33.62], [-10.3, -11.12, 32.95], [-12.25, -9.48, 31.63], [-9.75, -9.45, 30.8], [-8.49, -11.14, 43.01], [-2.31, -0.94, 42.48], [-7.56, -11.14, 40.5], [-5.01, -11.14, 39.9], [-2.55, -0.94, 38.41], [-8.94, -11.14, 37.8], [-5.25, -11.15, 35.92], [-7.6, -11.12, 35.5], [-3.92, -0.93, 33.63], [-1.36, -0.96, 33.0], [-7.81, -11.08, 31.59], [-5.29, -11.14, 30.91], [-8.49, -0.94, 43.01], [-6.78, -2.64, 42.48], [-7.56, -0.94, 40.5], [-5.01, -0.94, 39.9], [-7.02, -2.64, 38.41], [-8.94, -0.94, 37.8], [-5.25, -0.95, 35.92], [-7.59, -0.97, 35.5], [-8.39, -2.66, 33.6], [-5.83, -2.65, 32.94], [-7.81, -0.95, 31.55], [-5.18, -0.95, 30.91], [-4.03, -2.64, 43.01], [-2.31, -4.34, 42.48], [-3.1, -2.64, 40.5], [-9.48, -2.64, 39.9], [-2.55, -4.34, 38.41], [-4.47, -2.64, 37.8], [-9.72, -2.65, 35.92], [-3.13, -2.64, 35.52], [-3.94, -4.35, 33.65], [-10.3, -4.34, 32.94], [-3.31, -2.65, 31.68], [-9.77, -2.6, 30.85], [-8.49, -4.34, 43.01], [-6.78, -6.04, 42.48], [-7.56, -4.34, 40.5], [-5.01, -4.34, 39.9], [-7.02, -6.04, 38.41], [-8.94, -4.34, 37.8], [-5.25, -4.35, 35.92], [-7.6, -4.36, 35.5], [-8.4, -6.04, 33.57], [-5.84, -6.04, 32.94], [-7.8, -4.34, 31.49], [-5.18, -4.34, 30.87], [-4.03, -6.04, 43.01], [-11.24, -7.74, 42.48], [-3.1, -6.04, 40.5], [-9.48, -6.04, 39.9], [-11.49, -7.74, 38.41], [-4.47, -6.04, 37.8], [-9.72, -6.05, 35.92], [-3.13, -6.06, 35.52], [-3.94, -7.75, 33.63], [-10.31, -7.75, 32.91], [-3.34, -6.05, 31.66], [-9.79, -6.02, 30.83], [-8.49, -7.74, 43.01], [-6.78, -9.44, 42.48], [-7.56, -7.74, 40.5], [-5.01, -7.74, 39.9], [-7.02, -9.44, 38.41], [-8.94, -7.74, 37.8], [-5.25, -7.75, 35.92], [-7.6, -7.73, 35.5], [-8.41, -9.41, 33.61], [-5.84, -9.44, 32.94], [-7.8, -7.74, 31.46], [-5.15, -7.79, 30.85]], "largest_force_eV_per_A": 0.043}, "notes_on_the_results": {"warnings": ["NbAs₂ has few states at its Fermi level, which its faces, strain or doping can therefore move, and it's calculated without spin–orbit coupling.", "The joined cell has rearranged, moving an atom of Te in Te by 6.3 Å, and another search could end elsewhere."]}, "run_times": ["structure search with the learned potential PET-MAD and D3 (156 atoms): 462 s on 16 vCPUs (AMD EPYC).", "r²SCAN+rVV10 potentials and edges of a bulk crystal in our DFT code (3 atoms): 4 s on 16 vCPUs (AMD EPYC).", "HSE06 band edges of a bulk crystal in our DFT code (3 atoms): 7 s on 16 vCPUs (AMD EPYC).", "r²SCAN+rVV10 relaxation of a slab in our DFT code, 5 runs (72 to 156 atoms): 94 to 1,705 s each on 16 vCPUs (Intel Xeon).", "r²SCAN+rVV10 single point of a slab in our DFT code, 2 runs (156 atoms): 623 to 699 s each on 60 vCPUs (Intel Xeon).", "r²SCAN+rVV10 single point of a slab in our DFT code, 3 runs (72 to 84 atoms): 262 to 490 s each on 16 vCPUs (AMD EPYC, Intel Xeon)."]}